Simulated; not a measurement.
{"title": "Ordered monolayers of R–Si(OH)₃ (R = dodecyl) on hydroxylated α-Al₂O₃(0001), with 15.3 bridging OH per nm²", "method": "Plane-wave PAW DFT in VASP 6.6.1, at 0 K with no vibrations. rev-vdW-DF2 relaxed the structures, and r²SCAN+rVV10, optB88-vdW and BEEF-vdW are single points on those. The three vdW-DFs use VASP's recommended PAW datasets at 500 eV, and r²SCAN+rVV10 harder ones at 600 eV. The single points have real-space projectors, a dipole correction and on a metal a finer mesh of k-points than the relaxations. Smearing is Gaussian, of 0.15 eV on a metal and otherwise 0.03, and energies are extrapolated to none. At each density, rigid molecules with extended chains were packed from random starts, the learned potential PET-MAD-S with D3 relaxed and varied the best of those, and DFT relaxed the lowest few. The free molecule is the lowest of up to four conformers, with its chain extended.", "known_errors": "This kind of calculation missed our marks against measured monolayers, each of which was compared at its measured density, or else at the one with the lowest energy per molecule. For 33 layers the change of work function was off by 0.5 to 0.6 eV (69 to 87%, by the functional), mostly too negative, which is about as poor as guessing one value. Only 8 of those were measured from a clean face, and there rev-vdW-DF2 was off by 0.4 eV (56%). The tilts of 22 were off by 23° (109%), mostly too large. The thicknesses of 13 were off by 18%, and the densities of 18 by 19%, both mostly too small. The energies are unchecked. A second, harder search of 55 random layers found a packing over 0.1 eV lower for 3 of them, by up to 0.3 eV (16%). It moved their changes of work function, which depend strongly on the packing, by about 0.14 eV (12%) on average, and by up to 1.6 eV. Finer k-points moved 16 layers' energies by at most 0.02 eV (0.3% on average). The layer is a perfect crystal with at most three molecules in its cell, on a flat face. So small a cell can space the heads unevenly, which overstates a layer's crowding. A real layer has disordered chains, domains and pinholes, and may rebuild the face, as thiolates do on Cu, Ag and Au by binding adatoms. The search started from the stated form of the head, with acidic protons free to move, so another form may be lower. No barrier to forming the layer, or to its falling apart, was calculated. The energies leave out the entropy that a gas loses on binding, and any solvent, so they don't by themselves say which density forms. Its silanols aren't condensed with each other, as a real silane layer's partly are.", "face": {"name": "hydroxylated α-Al₂O₃(0001), with 15.3 bridging OH per nm²", "made": "The slab was cut from the bulk crystal, with 4 Al–O₃–Al layers, of which the lowest is held. Each outer Al was replaced by three H. Its back is bare and relaxed. It keeps the lattice constants of r²SCAN+rVV10, and was relaxed again in each layer's own cell."}, "molecule": {"formula": "C₁₂H₂₈O₃Si", "smiles": "O[Si](O)(O)CCCCCCCCCCCC", "R": "dodecyl"}, "equation": "O–H* + R–Si(OH)₃ → O–Si(OH)₂R* + H₂O", "notation": "* marks what is on the face, and a negative energy is downhill from the clean face and the gas. A tilt is from the face's normal, and the thickness runs from the clean face's highest atom to each molecule's highest, both other than H, and is averaged over the cell's molecules. The change of work function is that of the vacuum level over the face, against that under the slab. It leaves out band bending.", "layers": [{"molecules_per_nm²": 5.11, "area_per_molecule_Å²": 19.6, "molecules_in_the_cell": 1, "k_points": "4×4", "energy_of_the_equation_per_molecule_eV": {"rev-vdW-DF2": -0.88, "r²SCAN+rVV10": -0.92, "optB88-vdW": -1.36, "BEEF-vdW": -0.3}, "energy_per_area_in_rev-vdW-DF2_eV_per_nm²": -4.5, "change_of_work_function_eV": {"rev-vdW-DF2": 0.99, "r²SCAN+rVV10": 1.07, "optB88-vdW": 1.0, "BEEF-vdW": 1.02}, "tilt_of_each_tail_degrees": [3], "thickness_Å": 17.4, "gauche_bonds_within_the_cell's_tails": 0, "each_molecule's_bonds_to_the_face_Å": ["Si–O 1.66"], "packings_relaxed_with_the_potential": 80, "DFT's_other_packings_above_it_eV_per_molecule": [0.04, 0.09]}, {"molecules_per_nm²": 3.41, "area_per_molecule_Å²": 29.3, "molecules_in_the_cell": 2, "k_points": "2×4", "energy_of_the_equation_per_molecule_eV": {"rev-vdW-DF2": -1.33, "r²SCAN+rVV10": -1.38, "optB88-vdW": -1.83, "BEEF-vdW": -0.68}, "energy_per_area_in_rev-vdW-DF2_eV_per_nm²": -4.5, "change_of_work_function_eV": {"rev-vdW-DF2": 1.31, "r²SCAN+rVV10": 1.38, "optB88-vdW": 1.32, "BEEF-vdW": 1.33}, "tilt_of_each_tail_degrees": [51, 52], "thickness_Å": 11.5, "gauche_bonds_within_the_cell's_tails": 0, "each_molecule's_bonds_to_the_face_Å": ["Si–O 1.65", "Si–O 1.69"], "packings_relaxed_with_the_potential": 80, "DFT's_other_packings_above_it_eV_per_molecule": [0.08, 0.11]}], "between_the_densities": {"molecules_per_nm²_with_the_lowest_energy_per_molecule": {"rev-vdW-DF2": 3.41, "r²SCAN+rVV10": 3.41, "optB88-vdW": 3.41, "BEEF-vdW": 3.41}, "one_density_is_within_0.05_eV_of_the_lowest_in_every_method": true, "energy_of_each_added_molecule_eV": {"from 3.41 to 5.11 per nm²": {"rev-vdW-DF2": 0.0, "r²SCAN+rVV10": 0.0, "optB88-vdW": -0.4, "BEEF-vdW": 0.5}}, "note": "An added molecule's energy is a small difference between two layers, which magnifies their errors several times."}, "structure_of_one_layer": {"molecules_per_nm²": 3.41, "cell_Å": [[1.797, 12.447, 0.0], [-4.491, 1.556, 0.0], [0.0, 0.0, 48.0]], "atoms_Å": ["Al -4.49 1.56 1.00 held", "O 1.12 8.37 1.14 held", "O -0.62 3.01 1.14 held", "O -3.19 2.62 1.14 held", "Al -3.59 4.15 2.00 held", "Al -1.80 2.08 2.30", "O -3.87 5.60 3.31", "O -0.22 1.63 3.30", "O -2.19 3.67 3.31", "Al -1.79 9.33 4.17", "Al -3.59 4.16 4.65", "O -0.62 3.20 5.52", "O -3.42 2.53 5.51", "O -2.26 5.16 5.51", "Al -1.85 2.08 6.46", "Al -0.85 4.65 6.76", "O -2.10 3.60 7.58", "H -1.88 3.41 8.52", "O -0.20 8.90 7.60", "H -0.05 7.93 7.60", "O -2.13 10.91 7.62", "H -1.35 11.52 7.64", "Al -0.90 4.67 1.00 held", "O -1.57 0.59 1.14 held", "O -1.52 7.68 1.14 held", "O 0.40 5.74 1.14 held", "Al 0.00 7.26 2.00 held", "Al -2.69 6.74 2.30", "O -0.28 8.70 3.30", "O -1.11 6.29 3.31", "O -3.09 8.33 3.30", "Al -4.49 1.57 4.17", "Al 0.00 7.24 4.65", "O -1.52 7.88 5.52", "O 0.25 5.62 5.53", "O -3.17 9.79 5.51", "Al -2.66 6.75 6.52", "Al -1.76 9.33 6.76", "O -2.83 8.23 7.84", "O -3.03 1.11 7.63", "H -3.00 1.48 8.54", "O -0.49 1.46 7.83", "Al -1.80 9.34 1.00 held", "O -2.47 5.26 1.14 held", "O -2.42 12.34 1.14 held", "O -0.50 10.40 1.14 held", "Al -0.90 11.93 2.00 held", "Al 0.90 9.85 2.30", "O -1.18 13.39 3.30", "O -2.02 10.96 3.29", "O 0.50 11.46 3.30", "Al -0.90 4.66 4.18", "Al -0.90 11.93 4.63", "O -2.43 12.57 5.48", "O -0.68 10.29 5.46", "O 0.39 12.94 5.53", "Al 0.91 9.84 6.40", "Al -0.06 0.01 6.76", "O 0.59 11.30 7.61", "H 0.79 10.97 8.50", "O -3.83 5.76 7.71", "H -3.51 4.82 7.63", "O -1.22 6.19 7.62", "H -1.18 6.43 8.57", "Si -4.94 3.04 9.48", "O -5.23 4.63 9.89", "O -3.42 2.60 9.97", "C -6.08 1.93 10.46", "C -5.44 0.73 11.20", "C -6.49 0.02 12.06", "C -5.95 -1.18 12.84", "C -7.05 -1.87 13.66", "C -6.56 -3.10 14.43", "C -7.65 -3.75 15.28", "C -7.18 -5.00 16.02", "C -8.27 -5.64 16.89", "C -7.81 -6.91 17.61", "C -8.92 -7.58 18.43", "C -8.46 -8.85 19.14", "H -4.62 5.25 9.40", "H -2.73 3.21 10.29", "H -6.92 1.57 9.85", "H -6.54 2.58 11.23", "H -4.60 1.08 11.83", "H -4.99 0.01 10.50", "H -6.92 0.76 12.77", "H -7.32 -0.31 11.42", "H -5.50 -1.90 12.14", "H -5.14 -0.86 13.52", "H -7.49 -1.14 14.37", "H -7.87 -2.17 12.98", "H -5.71 -2.81 15.08", "H -6.15 -3.84 13.71", "H -8.04 -3.01 16.01", "H -8.51 -4.01 14.63", "H -6.30 -4.75 16.65", "H -6.82 -5.75 15.29", "H -8.62 -4.90 17.63", "H -9.15 -5.88 16.25", "H -7.42 -7.63 16.87", "H -6.96 -6.67 18.27", "H -9.77 -7.81 17.76", "H -9.31 -6.86 19.17", "H -9.28 -9.33 19.69", "H -7.65 -8.64 19.85", "H -8.07 -9.59 18.41", "Si -2.65 8.30 9.52", "O -2.92 9.90 9.89", "O -1.14 7.79 9.94", "C -3.68 7.30 10.71", "C -2.98 6.13 11.42", "C -3.83 5.51 12.53", "C -3.24 4.25 13.16", "C -4.26 3.49 14.01", "C -3.71 2.22 14.66", "C -4.76 1.48 15.49", "C -4.24 0.23 16.19", "C -5.29 -0.46 17.06", "C -4.78 -1.71 17.78", "C -5.85 -2.40 18.63", "C -5.34 -3.66 19.33", "H -2.63 10.47 9.11", "H -0.32 8.31 9.77", "H -4.66 6.99 10.31", "H -3.96 8.05 11.48", "H -2.01 6.47 11.83", "H -2.71 5.34 10.68", "H -3.99 6.28 13.31", "H -4.83 5.27 12.13", "H -2.86 3.57 12.37", "H -2.35 4.51 13.78", "H -4.65 4.16 14.80", "H -5.13 3.23 13.37", "H -2.84 2.48 15.30", "H -3.31 1.54 13.88", "H -5.18 2.18 16.25", "H -5.62 1.21 14.84", "H -3.36 0.50 16.82", "H -3.86 -0.49 15.44", "H -5.67 0.27 17.82", "H -6.17 -0.72 16.44", "H -4.39 -2.43 17.03", "H -3.91 -1.44 18.41", "H -6.72 -2.65 17.99", "H -6.22 -1.68 19.39", "H -6.13 -4.15 19.91", "H -4.51 -3.43 20.01", "H -4.97 -4.39 18.59"]}, "run_times": ["rev-vdW-DF2 relaxation of a molecule in VASP, with the learned potential PET-MAD-S choosing the steps (44 atoms): 542 s on 32 vCPUs (AMD EPYC).", "single points of a molecule in VASP, in rev-vdW-DF2, optB88-vdW, BEEF-vdW (44 atoms): 470 s on 32 vCPUs (AMD EPYC).", "single points of a molecule in VASP, in r²SCAN+rVV10 (44 atoms): 530 s on 32 vCPUs (AMD EPYC).", "rev-vdW-DF2 relaxation of a molecule in VASP, with the learned potential PET-MAD-S choosing the steps (3 atoms): 206 s on 8 vCPUs (AMD EPYC).", "single points of a molecule in VASP, in rev-vdW-DF2, optB88-vdW, BEEF-vdW (3 atoms): 410 s on 8 vCPUs (AMD EPYC).", "single points of a molecule in VASP, in r²SCAN+rVV10 (3 atoms): 295 s on 8 vCPUs (AMD EPYC).", "search over packings with the learned potential PET-MAD-S and D3 (63 atoms): 364 s on 16 vCPUs (AMD EPYC).", "rev-vdW-DF2 relaxation in VASP, with the learned potential PET-MAD-S choosing the steps, 9 runs (63 to 148 atoms): 1,124 to 8,231 s each on 32 vCPUs (AMD EPYC, Intel Xeon).", "rev-vdW-DF2 relaxation in VASP, with the learned potential PET-MAD-S choosing the steps, 2 runs (22 atoms): 560 to 664 s each on 16 vCPUs (AMD EPYC, Intel Xeon).", "single points in VASP, in rev-vdW-DF2, optB88-vdW, BEEF-vdW, 3 runs (63 to 148 atoms): 474 to 1,794 s each on 32 vCPUs (AMD EPYC).", "single points in VASP, in r²SCAN+rVV10, 4 runs (22 to 148 atoms): 592 to 2,411 s each on 32 vCPUs (AMD EPYC, Intel Xeon).", "single points in VASP, in rev-vdW-DF2, with spin, 2 runs (63 to 148 atoms): 436 to 763 s each on 32 vCPUs (AMD EPYC, Intel Xeon).", "single points in VASP, in rev-vdW-DF2, optB88-vdW, BEEF-vdW (22 atoms): 702 s on 16 vCPUs (AMD EPYC).", "search over packings with the learned potential PET-MAD-S and D3 (148 atoms): 1,343 s on 32 vCPUs (AMD EPYC)."]}